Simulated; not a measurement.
{"series": "Adsorption of water and the alcohols, ROH, on Si(100)-(2×1), with one H on each dimer atom, beyond DFT", "what_changes": "the group R", "about": "These values are gathered from the members' own records, and the series may have further members that aren't given here. A pair of members is compared in the methods that have both. The methods disagree on it if two put it in opposite orders, each by more than any stated margin, and it's otherwise too close to tell if one is within that margin. Signs are counted likewise. A percentage is null where the mean size is within the margin. Agreement between methods doesn't show that they're right.", "quantities": [{"quantity": "adsorption energy, in eV", "methods_and_checks": ["Plane-wave PAW DFT, with one adsorbate in a periodic slab's cell. A learned potential proposed the poses, r²SCAN+rVV10 relaxed the best, and the other functionals took its lowest structure, which they relaxed again on metals and left as it was elsewhere, so another form may be lower in them. Each value is for the lowest structure found in which the adsorbate stays whole, counted from the clean slab and the free adsorbate, and is negative for binding. A member that reacted in every start, or in effect in its lowest structure, is missing. Reactions weren't searched for and no barrier was calculated, so a member with no remark on a lower product may be only metastable too. Members can also differ in their cell, as each one's coverage shows, and unlike surfaces in their slab's thickness and in how fully they're ended. The methods beyond DFT are single points on r²SCAN+rVV10's structures. The RPA takes the whole slab and PBEsol's orbitals, and rSE adds renormalised single excitations. A CCSD(T)-corrected value is RPA+rSE's on the slab, or failing that r²SCAN+rVV10's, plus CCSD(T)'s difference from it on a capped cluster."], "members": [{"member": "H2O", "note": "0.8 per nm²; no bond to the surface; in r²SCAN+rVV10 its class is unchecked against measurements; in CCSD(T) its class is unchecked against measurements", "CCSD(T)-corrected": -0.21, "RPA+rSE": -0.26, "RPA": -0.14, "r²SCAN+rVV10": -0.25, "rev-vdW-DF2": -0.21, "RPBE-D3": -0.18, "HSE06-D3": -0.23, "ωB97M-V": -0.26}, {"member": "MeOH", "note": "0.8 per nm²; no bond to the surface; in r²SCAN+rVV10 its class is unchecked against measurements; in CCSD(T) its class is unchecked against measurements", "CCSD(T)-corrected": -0.28, "RPA+rSE": -0.32, "RPA": -0.2, "r²SCAN+rVV10": -0.29, "rev-vdW-DF2": -0.27, "RPBE-D3": -0.22, "HSE06-D3": -0.28, "ωB97M-V": -0.34}, {"member": "EtOH", "note": "0.8 per nm²; no bond to the surface; in r²SCAN+rVV10 its class is unchecked against measurements; in CCSD(T) its class is unchecked against measurements", "CCSD(T)-corrected": -0.31, "RPA+rSE": -0.35, "RPA": -0.23, "r²SCAN+rVV10": -0.33, "rev-vdW-DF2": -0.3, "RPBE-D3": -0.26, "HSE06-D3": -0.33, "ωB97M-V": -0.39}], "agreement": {"margin": 0.05, "all methods": {"on_each_member's_sign": {"agree": 3, "disagree": 0}, "on_each_pair's_order": {"agree": 1, "disagree": 0, "too_close_to_tell": 2}}, "RPA+rSE against CCSD(T)-corrected": {"on_each_member's_sign": {"agree": 3, "disagree": 0}, "on_each_pair's_order": {"agree": 2, "disagree": 0, "too_close_to_tell": 1}, "mean_difference": -0.0433, "mean_absolute_difference_as_percent_of_the_mean_size": 16.2, "mean_absolute_difference_in_changes_between_members_as_percent_of_their_mean_size": 10.0}, "RPA against CCSD(T)-corrected": {"on_each_member's_sign": {"agree": 3, "disagree": 0}, "on_each_pair's_order": {"agree": 2, "disagree": 0, "too_close_to_tell": 1}, "mean_difference": 0.0767, "mean_absolute_difference_as_percent_of_the_mean_size": 28.7, "mean_absolute_difference_in_changes_between_members_as_percent_of_their_mean_size": 10.0}, "r²SCAN+rVV10 against CCSD(T)-corrected": {"on_each_member's_sign": {"agree": 3, "disagree": 0}, "on_each_pair's_order": {"agree": 1, "disagree": 0, "too_close_to_tell": 2}, "mean_difference": -0.0233, "mean_absolute_difference_as_percent_of_the_mean_size": 8.7, "mean_absolute_difference_in_changes_between_members_as_percent_of_their_mean_size": 30.0}, "rev-vdW-DF2 against CCSD(T)-corrected": {"on_each_member's_sign": {"agree": 3, "disagree": 0}, "on_each_pair's_order": {"agree": 2, "disagree": 0, "too_close_to_tell": 1}, "mean_difference": 0.00667, "mean_absolute_difference_as_percent_of_the_mean_size": 2.5, "mean_absolute_difference_in_changes_between_members_as_percent_of_their_mean_size": 10.0}, "RPBE-D3 against CCSD(T)-corrected": {"on_each_member's_sign": {"agree": 3, "disagree": 0}, "on_each_pair's_order": {"agree": 1, "disagree": 0, "too_close_to_tell": 2}, "mean_difference": 0.0467, "mean_absolute_difference_as_percent_of_the_mean_size": 17.5, "mean_absolute_difference_in_changes_between_members_as_percent_of_their_mean_size": 30.0}, "HSE06-D3 against CCSD(T)-corrected": {"on_each_member's_sign": {"agree": 3, "disagree": 0}, "on_each_pair's_order": {"agree": 1, "disagree": 0, "too_close_to_tell": 2}, "mean_difference": -0.0133, "mean_absolute_difference_as_percent_of_the_mean_size": 5.0, "mean_absolute_difference_in_changes_between_members_as_percent_of_their_mean_size": 20.0}, "ωB97M-V against CCSD(T)-corrected": {"on_each_member's_sign": {"agree": 3, "disagree": 0}, "on_each_pair's_order": {"agree": 2, "disagree": 0, "too_close_to_tell": 1}, "mean_difference": -0.0633, "mean_absolute_difference_as_percent_of_the_mean_size": 23.8, "mean_absolute_difference_in_changes_between_members_as_percent_of_their_mean_size": 30.0}}}]}